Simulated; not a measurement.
{"material": "P6₃/mmc Re(10-10) on Pnma GeS(100)", "family": "metals on semiconductors and insulators", "design": {"substrate": "GeS", "film": "Re", "fit": 1}, "method": "One abrupt interface between two stoichiometric slabs in vacuum, at 0 K, with the film strained to the substrate. Indices are on the axes of each space group's standard setting. Each crystal was relaxed beforehand in r²SCAN+rVV10 in VASP. The learned potential PET-MAD ranked its faces and endings, and with D3 chose the arrangement, and but for magnetic metals and some other magnets set the film's thinning and inner displacements and each slab's far face, which DFT holds as they are. r²SCAN+rVV10 in our DFT code (PAW, 480 eV, dipole correction) relaxed up to 6 Å on each side of the interface, and the same atoms of each slab alone, for up to three pairs of endings. The values are those of the pair with the highest work of separation less the cost of its two cuts, which is the potential's less what the bare slabs gain in DFT. Band edges are those of the unstrained bulk crystals in HSE06, plus any spin–orbit shift from r²SCAN in VASP, lined up by the atoms' potentials in each slab's middle, and followed to the interface along any field there.", "check_against_measurements": {"summary": "The barriers were compared with published measurements on 249 pairs, whatever face was measured and with a pair's two barriers related by its measured gap, and were 0.45 eV off for electrons and 0.53 for holes (root mean square), with the largest misses on wide gaps. Their differences between two substrates under one metal beat predicting none, though for electrons only narrowly without the gaps of over 5 eV, but those between two metals on one substrate didn't: they were 0.44 eV off against 0.38, though 70% of those measured at 0.2 eV or more had the right sign. The works were compared with those of 62 pairs, mostly from liquid drops on ceramics or glass and then raised by 28% (the median by which the solid metals' calculated surface energies exceed their liquids' measured surface tensions), and were 0.76 J/m² too high on average, most of all on nitrides, SiC and diamond, and their differences were worse than predicting none (1.04 against 0.54 J/m²). The dipole is unchecked. Where two metals' barriers were calculated to differ by 0.65 eV or more, the measured difference was typically a third of that, so a ranking of metals is the calculation's, and may not hold in real contacts. The 25 electron barriers that were calculated at 0.6 eV or less, with 1.5 eV or more for holes, were 0.5 eV too low on average. About a fifth of the library was added after this comparison: most of its magnets, ordered alloys and semimetals, every crystal of over 24 atoms, and those with Pr, Nd or a noble gas. Eleven electron barriers with those metals, seven of them Cr's, were then 0.77 eV off, or 0.43 without Cr on BN, which was 2.2 eV too low. Three more were stopped unfinished.", "properties": {"electron barrier": {"bar": "missed, with an error in a change of substrate of 0.63 eV, against a bar of 0.40 and 1.31 for predicting no change", "least_change_taken_as_resolved": "0.65 eV"}, "hole barrier": {"bar": "missed, with an error in a change of substrate of 0.80 eV, against a bar of 0.40 and 1.71 for predicting no change", "least_change_taken_as_resolved": "0.8 eV"}}, "failed": {"a barrier's change between two metals on one substrate": "an error of 0.44 eV, against a bar of 0.40 and 0.38 for predicting no change", "work of separation": "an error in a change of 1.04 J/m², against a bar of 0.45 and 0.54 for predicting no change"}}, "known_limit": "Against measurements of liquid metals on crystals with a gap, this method's works of separation did worse than predicting no change. They are those of ideal, clean faces, and can be many times the measured ones, above all on diamond, SiC and nitrides.", "warnings": ["Nothing tests how far the two crystals would react in time, or whether this interface could be grown. Other faces, endings or oxygen contents can give very different values."], "caution": "Some of these results are doubtful; see the notes after them.", "substrate": {"formula": "GeS", "space_group": "Pnma", "lattice_lengths_A": [10.519, 3.602, 4.409], "face": "(100)", "cells_in_the_ending": 1, "outer_planes_before_relaxing": "GeS, GeS at 2.5 Å", "on_the_relaxed_bare_face": "each element's outermost atom lies at a depth of 0.0 Å for Ge and 0.3 Å for S", "hse06_gap_eV": 1.69, "r2scan_rvv10_gap_without_spin_orbit_coupling_eV": 1.3, "spin_orbit_coupling_included": true, "bare_ionisation_energy_eV": 5.16, "bare_electron_affinity_eV": 3.47}, "film": {"formula": "Re", "space_group": "P6_3/mmc", "lattice_lengths_A": [2.751, 2.751, 4.448], "face": "(10-10)", "cells_in_the_ending": 1, "outer_planes_before_relaxing": "Re, Re at 0.8 Å, Re at 2.4 Å", "note": "The lattice lengths are the unstrained crystal's, and the bare levels the strained film's.", "bare_work_function_eV": 4.81}, "fit": "4 cells of Re(10-10) on 3 of GeS(100), with [0001] along [001], in 47.6 Å² and 100 atoms; the film is strained by −0.9% and −1.8% in the plane and +1.1% along its normal", "values": {"electron_barrier_eV": 0.57, "hole_barrier_eV": 1.12, "work_of_separation_J_per_m2": 2.3, "shortest_distance_across_A": 2.39, "interface_dipole_eV": 0.77}, "standard_errors": {}, "definitions": {"electron_barrier_eV": "The substrate's conduction edge less the Fermi level.", "hole_barrier_eV": "The Fermi level less the substrate's valence edge.", "work_of_separation_J_per_m2": "The energy to part the interface into two relaxed slabs, with the film still strained.", "shortest_distance_across_A": "The shortest distance between an atom of the substrate and one of the film.", "interface_dipole_eV": "How far joining raises the film's levels against the substrate's, from where a common vacuum level puts them."}, "search": ["the learned potential PET-MAD, with D3's dispersion, relaxed 32 placings, and has a work of separation of 2.52 J/m² for this one", "GeS ends, before relaxing and in one cell of its face, in GeS, GeS at 2.5 Å", "Re ends, before relaxing and in one cell of its face, in Re, Re at 0.8 Å, Re at 2.4 Å"], "other_endings": [], "bonding": "shortest distance across 2.39 Å (Re–S, the film's atom first); contacts within 1.17 times their covalent radii and 0.7 Å of both atoms' shortest: Re–S 10.5 per nm² at 2.39–2.76 Å, Re–Ge 18.9 per nm² at 2.44–2.77 Å", "structure": {"cell_A": [[0.0, 4.409, 0.0], [-10.806, 0.0, 0.0], [0.0, 0.0, 50.4]], "symbols": "Ge S S Ge Ge S S Ge Ge S S Ge Ge S S Ge Ge S S Ge Ge S S Ge Ge S S Ge Ge S S Ge Ge S S Ge Ge S S Ge Ge S S Ge Ge S S Ge Ge S S Ge Ge S S Ge Ge S S Ge Re Re Re Re Re Re Re Re Re Re Re Re Re Re Re Re Re Re Re Re Re Re Re Re Re Re Re Re Re Re Re Re Re Re Re Re Re Re Re Re", "substrate_atoms": 60, "positions_from_the_learned_potential_A": [[-4.5, 2.65, 7.24], [-6.3, 4.25, 7.55], [-4.5, 2.06, 9.58], [-6.3, 0.46, 9.88], [-4.5, 3.83, 12.6], [-6.3, 2.24, 12.9], [-4.5, 0.03, 14.97], [-6.3, 1.63, 15.26], [-4.5, 2.78, 17.86], [-6.3, 4.38, 18.16], [-4.5, 2.17, 20.23], [-6.3, 0.58, 20.52], [-4.5, 3.83, 23.12], [-6.3, 2.24, 23.42], [-4.5, 0.03, 25.49], [-6.3, 1.63, 25.78], [-4.49, 2.73, 28.28], [-6.3, 4.25, 28.72], [-4.65, 2.02, 30.64], [-6.3, 0.32, 31.14], [-0.9, 2.65, 7.24], [-2.7, 4.25, 7.55], [-0.9, 2.06, 9.58], [-2.7, 0.46, 9.88], [-0.9, 3.83, 12.6], [-2.7, 2.24, 12.9], [-0.9, 0.03, 14.97], [-2.7, 1.63, 15.26], [-0.9, 2.78, 17.86], [-2.7, 4.38, 18.16], [-0.9, 2.17, 20.23], [-2.7, 0.58, 20.52], [-0.9, 3.83, 23.12], [-2.7, 2.24, 23.42], [-0.9, 0.03, 25.49], [-2.7, 1.63, 25.78], [-0.89, 2.65, 28.89], [-2.71, 4.26, 28.94], [-0.9, 2.21, 31.35], [-3.31, 0.21, 31.21], [-8.11, 2.65, 7.24], [-9.9, 4.25, 7.55], [-8.1, 2.06, 9.58], [-9.9, 0.46, 9.88], [-8.1, 3.83, 12.6], [-9.91, 2.24, 12.9], [-8.1, 0.03, 14.97], [-9.91, 1.63, 15.26], [-8.1, 2.78, 17.86], [-9.91, 4.38, 18.16], [-8.1, 2.17, 20.23], [-9.91, 0.58, 20.52], [-8.1, 3.83, 23.12], [-9.91, 2.24, 23.42], [-8.1, 0.03, 25.49], [-9.91, 1.63, 25.78], [-8.11, 2.73, 28.28], [-9.89, 4.26, 28.94], [-7.95, 2.02, 30.64], [-9.29, 0.21, 31.21], [-0.9, 1.1, 43.16], [-10.36, 3.3, 42.49], [-10.36, 1.1, 40.91], [-9.01, 3.3, 40.08], [-0.9, 1.1, 38.47], [-10.35, 3.31, 37.68], [-10.35, 1.11, 36.06], [-8.99, 3.3, 35.27], [-0.9, 1.09, 33.72], [-10.38, 3.32, 32.96], [-3.6, 1.1, 43.16], [-2.25, 3.3, 42.49], [-2.25, 1.1, 40.91], [-0.9, 3.3, 40.08], [-3.6, 1.1, 38.47], [-2.26, 3.31, 37.68], [-2.25, 1.11, 36.06], [-0.9, 3.32, 35.29], [-3.61, 1.12, 33.75], [-2.23, 3.32, 32.96], [-6.3, 1.1, 43.16], [-4.95, 3.3, 42.49], [-4.95, 1.1, 40.91], [-3.6, 3.3, 40.08], [-6.3, 1.1, 38.47], [-4.96, 3.3, 37.66], [-4.96, 1.09, 36.06], [-3.62, 3.3, 35.27], [-6.3, 1.07, 33.69], [-4.93, 3.23, 32.71], [-9.0, 1.1, 43.16], [-7.65, 3.3, 42.49], [-7.65, 1.1, 40.91], [-6.3, 3.3, 40.08], [-9.0, 1.1, 38.47], [-7.65, 3.3, 37.66], [-7.64, 1.09, 36.06], [-6.31, 3.28, 35.19], [-9.0, 1.12, 33.75], [-7.68, 3.23, 32.71]], "relaxed_positions_A": [[-4.5, 2.65, 7.24], [-6.3, 4.25, 7.55], [-4.5, 2.06, 9.58], [-6.3, 0.46, 9.88], [-4.5, 3.83, 12.6], [-6.3, 2.24, 12.9], [-4.5, 0.03, 14.97], [-6.3, 1.63, 15.26], [-4.5, 2.78, 17.86], [-6.3, 4.38, 18.16], [-4.5, 2.17, 20.23], [-6.3, 0.58, 20.52], [-4.5, 3.83, 23.12], [-6.3, 2.24, 23.42], [-4.5, 0.03, 25.49], [-6.3, 1.63, 25.78], [-4.49, 2.74, 28.27], [-6.3, 4.25, 28.68], [-4.66, 2.07, 30.64], [-6.3, 0.3, 31.1], [-0.9, 2.65, 7.24], [-2.7, 4.25, 7.55], [-0.9, 2.06, 9.58], [-2.7, 0.46, 9.88], [-0.9, 3.83, 12.6], [-2.7, 2.24, 12.9], [-0.9, 0.03, 14.97], [-2.7, 1.63, 15.26], [-0.9, 2.78, 17.86], [-2.7, 4.38, 18.16], [-0.9, 2.17, 20.23], [-2.7, 0.58, 20.52], [-0.9, 3.83, 23.12], [-2.7, 2.24, 23.42], [-0.9, 0.03, 25.49], [-2.7, 1.63, 25.78], [-0.9, 2.73, 28.75], [-2.72, 4.32, 28.82], [-0.9, 2.33, 31.21], [-3.32, 0.24, 31.13], [-8.11, 2.65, 7.24], [-9.9, 4.25, 7.55], [-8.1, 2.06, 9.58], [-9.9, 0.46, 9.88], [-8.1, 3.83, 12.6], [-9.91, 2.24, 12.9], [-8.1, 0.03, 14.97], [-9.91, 1.63, 15.26], [-8.1, 2.78, 17.86], [-9.91, 4.38, 18.16], [-8.1, 2.17, 20.23], [-9.91, 0.58, 20.52], [-8.1, 3.83, 23.12], [-9.91, 2.24, 23.42], [-8.1, 0.03, 25.49], [-9.91, 1.63, 25.78], [-8.12, 2.74, 28.27], [-9.89, 4.32, 28.82], [-7.94, 2.07, 30.64], [-9.28, 0.24, 31.13], [-0.9, 1.14, 43.17], [-10.36, 3.34, 42.5], [-10.36, 1.14, 40.91], [-9.01, 3.34, 40.08], [-0.9, 1.14, 38.47], [-10.35, 3.35, 37.64], [-10.36, 1.14, 36.06], [-8.99, 3.35, 35.24], [-0.9, 1.12, 33.69], [-10.37, 3.36, 32.9], [-3.6, 1.14, 43.17], [-2.25, 3.34, 42.5], [-2.25, 1.14, 40.91], [-0.9, 3.34, 40.08], [-3.6, 1.14, 38.47], [-2.25, 3.35, 37.64], [-2.24, 1.14, 36.06], [-0.9, 3.38, 35.23], [-3.6, 1.13, 33.73], [-2.24, 3.36, 32.9], [-6.3, 1.14, 43.17], [-4.95, 3.34, 42.5], [-4.95, 1.14, 40.91], [-3.6, 3.34, 40.08], [-6.3, 1.14, 38.47], [-4.96, 3.35, 37.63], [-4.96, 1.15, 36.06], [-3.62, 3.35, 35.24], [-6.3, 1.12, 33.66], [-4.92, 3.29, 32.73], [-9.0, 1.14, 43.17], [-7.65, 3.34, 42.5], [-7.65, 1.14, 40.91], [-6.3, 3.34, 40.08], [-9.0, 1.14, 38.47], [-7.65, 3.35, 37.63], [-7.64, 1.15, 36.06], [-6.3, 3.32, 35.16], [-9.0, 1.13, 33.73], [-7.69, 3.29, 32.73]], "largest_force_eV_per_A": 0.072}, "notes_on_the_results": {"warnings": ["The crystals have begun to react or mix, and the values include that. These atoms have lost at least half of their shortest bonds to their own crystal, and are bonded to the other: 1 S of GeS (from Ge to Re)."]}, "run_times": ["structure search with the learned potential PET-MAD and D3 (100 atoms): 126 s on 16 vCPUs (Intel Xeon).", "r²SCAN+rVV10 potentials and edges of a bulk crystal in our DFT code (8 atoms): 6 s on 16 vCPUs (Intel Xeon).", "HSE06 band edges of a bulk crystal in our DFT code (8 atoms): 6 s on 16 vCPUs (AMD EPYC).", "r²SCAN+rVV10 relaxation of a slab in our DFT code, 3 runs (40 to 100 atoms): 57 to 514 s each on 16 vCPUs (AMD EPYC, Intel Xeon).", "r²SCAN+rVV10 single point of a slab in our DFT code (100 atoms): 272 s on 60 vCPUs (Intel Xeon).", "r²SCAN+rVV10 single point of a slab in our DFT code, 2 runs (40 to 60 atoms): 79 to 164 s each on 16 vCPUs (Intel Xeon)."]}